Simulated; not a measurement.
{"material": "amorphous Si₁₄Ge₉Se₇₇", "family": "chalcogenide glasses", "design": {"Ge": 9, "As": 0, "Sb": 0, "Si": 14, "Ga": 0, "chalcogens": {"Se": 100}}, "nominal_atomic_percent": {"Si": 14, "Ge": 9, "Se": 77.0}, "method": "One small cell of this glass, which a learned potential quenched from the melt. r²SCAN-D3 in the DFT code relaxed the atoms without spin, in a cell whose volume the potential had set, and HSE06 was run on the result. A gap lies between a cell's highest filled and lowest empty levels at Γ. The gap without tail states leaves about four orbitals per hundred atoms out of each band. The formation energy is from the elements' crystals, with no correction. The quench is many orders of magnitude faster than any real melt's, and the glass has no hydrogen or pores, so a deposited film may be denser or lighter. This composition may crystallise or unmix when it is really melted. In tests r²SCAN-D3 lowered the potential's resting cells by 20 to 75 meV/atom, so the potential's structures are approximate.", "check_against_measurements": "None of these values has been checked against measurements.", "atoms_in_the_cell": {"Ge": 7, "Se": 61, "Si": 11}, "shows_crystalline_order": false, "formation_energy_ev_per_atom": -0.202, "r2scan_gap_ev": 1.426, "r2scan_gap_without_tail_states_ev": 1.905, "hse06_gap_ev": 2.055, "hse06_gap_without_tail_states_ev": 2.557, "relaxation": {"converged": true, "steps": 15, "energy_change_ev": -2.298, "largest_force_left_ev_per_angstrom": 0.051}, "structure_from_the_learned_potential": {"cubic_cell_side_angstrom": 13.746, "positions_angstrom": {"Ge": [[9.684, 11.504, 9.058], [8.542, 2.189, 2.451], [11.893, 11.401, 0.11], [2.798, 1.974, 5.313], [5.163, 2.765, 2.872], [10.608, 5.792, 13.169], [5.413, 5.184, 10.523]], "Se": [[12.456, 3.418, 10.276], [2.583, 11.516, 9.311], [7.146, 12.44, 6.831], [3.677, 2.408, 1.032], [5.757, 5.121, 8.183], [2.089, 5.715, 0.817], [9.856, 11.803, 12.682], [11.197, 11.107, 7.288], [10.403, 9.822, 3.229], [9.099, 6.453, 7.303], [11.205, 0.768, 5.658], [12.02, 1.09, 12.898], [4.302, 8.412, 0.75], [12.21, 5.502, 6.201], [13.594, 0.145, 8.148], [11.747, 12.722, 2.088], [0.723, 12.872, 4.632], [5.807, 10.827, 3.851], [0.598, 2.806, 5.547], [12.616, 6.762, 2.877], [3.318, 6.234, 10.929], [0.053, 12.201, 12.629], [1.709, 10.807, 13.506], [12.717, 6.524, 8.261], [3.177, 2.576, 8.892], [6.43, 11.18, 1.618], [9.411, 3.839, 12.546], [7.093, 6.419, 11.654], [10.381, 10.287, 10.952], [5.821, 0.65, 3.761], [5.808, 13.693, 9.655], [2.705, 0.142, 3.797], [4.995, 10.622, 11.689], [9.94, 0.097, 9.254], [7.038, 3.956, 1.988], [9.877, 8.228, 4.952], [3.525, 7.904, 9.265], [3.22, 0.351, 11.965], [7.855, 11.388, 4.87], [7.283, 8.157, 10.062], [8.577, 0.485, 0.802], [5.74, 3.127, 11.677], [1.781, 3.571, 1.735], [1.575, 8.982, 12.03], [3.145, 8.401, 4.551], [9.387, 6.95, 1.074], [7.945, 1.373, 4.581], [4.967, 7.04, 5.211], [12.68, 4.783, 13.712], [3.557, 0.888, 7.28], [11.007, 7.044, 11.197], [12.321, 9.046, 0.124], [9.403, 4.592, 8.769], [4.396, 6.092, 1.123], [10.852, 2.676, 2.435], [7.532, 10.709, 8.407], [6.128, 8.527, 6.639], [6.582, 8.96, 0.887], [13.448, 9.075, 5.675], [1.51, 7.589, 6.004], [4.148, 3.84, 4.727]], "Si": [[3.19, 9.738, 10.602], [10.815, 0.831, 1.094], [11.448, 13.354, 7.609], [11.153, 8.19, 1.855], [4.158, 12.469, 10.663], [4.49, 1.609, 10.526], [13.482, 0.744, 5.941], [11.604, 3.251, 12.383], [7.024, 7.002, 8.098], [12.017, 7.426, 4.971], [11.351, 5.353, 9.693]]}}, "structure_relaxed_by_dft": {"cubic_cell_side_angstrom": 13.746, "positions_angstrom": {"Ge": [[9.474, 11.316, 9.612], [8.547, 2.312, 2.713], [11.772, 11.459, 0.063], [2.706, 1.983, 5.406], [5.071, 2.91, 3.102], [10.548, 6.088, 12.959], [5.168, 5.277, 10.424]], "Se": [[12.221, 3.339, 10.293], [2.979, 11.483, 8.808], [7.672, 12.616, 6.816], [3.406, 2.329, 1.459], [5.711, 4.897, 8.155], [2.387, 5.488, 0.03], [9.44, 11.524, 13.359], [11.265, 10.792, 8.154], [10.755, 9.873, 3.458], [8.952, 5.9, 6.796], [11.318, 0.394, 6.291], [12.192, 1.408, 13.203], [4.35, 8.476, 0.102], [12.443, 5.429, 6.112], [13.719, 13.637, 8.753], [11.959, 12.85, 2.033], [1.107, 12.761, 5.369], [5.726, 10.865, 4.31], [0.546, 2.657, 6.138], [12.587, 6.638, 2.838], [2.959, 6.186, 10.433], [13.042, 12.099, 11.884], [1.328, 11.242, 12.605], [12.701, 6.482, 8.22], [3.167, 2.58, 8.74], [5.71, 11.323, 2.035], [9.357, 4.037, 12.73], [6.893, 6.546, 11.433], [9.313, 9.99, 11.613], [5.774, 0.755, 3.838], [5.913, 0.174, 9.789], [2.13, 0.396, 3.713], [4.896, 10.654, 11.569], [10.042, 13.597, 9.939], [6.979, 4.084, 2.261], [10.352, 8.376, 5.254], [3.457, 7.918, 8.9], [3.052, 0.286, 11.725], [7.987, 11.333, 4.926], [7.289, 8.036, 9.646], [8.645, 0.737, 0.941], [5.164, 3.349, 11.82], [1.888, 4.075, 1.83], [1.471, 9.117, 11.59], [3.529, 7.809, 3.851], [9.49, 7.473, 0.812], [7.784, 1.487, 4.795], [5.57, 6.982, 4.501], [12.633, 5.129, 13.573], [3.954, 0.973, 7.158], [10.867, 7.078, 10.821], [12.802, 9.347, 0.51], [9.557, 4.243, 8.375], [4.612, 6.121, 0.41], [10.892, 2.716, 2.831], [7.348, 11.04, 8.556], [6.331, 8.304, 6.352], [6.369, 9.383, 0.908], [0.457, 8.641, 5.679], [1.881, 6.786, 5.25], [3.904, 3.986, 4.869]], "Si": [[3.22, 9.741, 10.254], [10.9, 1.009, 1.29], [11.564, 13.055, 8.299], [11.343, 8.317, 1.9], [4.218, 12.517, 10.452], [4.355, 1.701, 10.488], [13.593, 0.536, 6.557], [11.543, 3.445, 12.478], [7.055, 6.687, 7.8], [12.395, 7.401, 4.975], [11.256, 5.261, 9.485]]}}, "run_times": ["a learned potential's quench at 0.5 K/ps in LAMMPS, 4 melts to a run, 4 runs (400 atoms): 3,997 to 4,931 s each on 4 vCPUs (AMD EPYC, Intel Xeon).", "a learned potential's quench of 6 small cells in LAMMPS (79 atoms): 216 s on 4 vCPUs (AMD EPYC).", "r²SCAN-D3 relaxation, 6 runs (78 to 79 atoms): 128 to 759 s each on 16 vCPUs (AMD EPYC, Intel Xeon).", "r²SCAN-D3 single point, 6 runs (78 to 79 atoms): 9 to 36 s each on 16 vCPUs (AMD EPYC, Intel Xeon).", "HSE06 single point, 6 runs (78 to 79 atoms): 22 to 64 s each on 16 vCPUs (AMD EPYC, Intel Xeon)."]}